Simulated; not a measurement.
{"series": "Pairs of N on a site of O with a defect on a site of O in monoclinic ZrO2, at the charge +2", "what_changes": "the partner", "about": "These values are gathered from the members' own records, and the series may have further members that aren't given here. A pair of members is compared in the methods that have both. The methods disagree on it if two put it in opposite orders, each by more than any stated margin, and it's otherwise too close to tell if one is within that margin. Signs are counted likewise. A percentage is null where the mean size is within the margin. Agreement between methods doesn't show that they're right.", "quantities": [{"quantity": "the relaxation volume with the Fermi level tied to the conduction band's edge, in Å³", "methods_and_checks": ["Plane-wave PAW DFT, from supercells' stresses, with each method on its own lattice. Against measurements, and as a share of their mean size, HSE06 missed the volumes of 12 dopants in Si, Ge, GaAs and diamond by 20% on average, the pressure shifts of 16 levels in Si, Ge, GaAs and InP by 19%, and the traceless dipoles of 6 defects in Si and diamond by 26%, with every clear sign right. Most of those levels' shifts are largely the band's own. No other host was checked, and so no oxide or nitride."], "members": [{"member": "C on a site of O", "HSE06": 1.8, "DD-r²SCAN": 1.7, "r²SCAN": 1.8}, {"member": "N on a site of O", "HSE06": 3.3, "DD-r²SCAN": 4.7, "r²SCAN": 4.6}], "agreement": {"margin": 0.7, "all methods": {"on_each_member's_sign": {"agree": 2, "disagree": 0}, "on_each_pair's_order": {"agree": 1, "disagree": 0}}, "DD-r²SCAN against HSE06": {"on_each_member's_sign": {"agree": 2, "disagree": 0}, "on_each_pair's_order": {"agree": 1, "disagree": 0}, "mean_difference": 0.65, "mean_absolute_difference_as_percent_of_the_mean_size": 29.4, "mean_absolute_difference_in_changes_between_members_as_percent_of_their_mean_size": 100.0}, "r²SCAN against HSE06": {"on_each_member's_sign": {"agree": 2, "disagree": 0}, "on_each_pair's_order": {"agree": 1, "disagree": 0}, "mean_difference": 0.65, "mean_absolute_difference_as_percent_of_the_mean_size": 25.5, "mean_absolute_difference_in_changes_between_members_as_percent_of_their_mean_size": 86.7}}}]}